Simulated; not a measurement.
{"material": "Pnma SrGd₂O₄(100) on P3₁21 BiPO₄(0001)", "family": "junctions of semiconductors and insulators", "design": {"substrate": "BiPO4", "film": "SrGd2O4", "fit": 1}, "method": "One abrupt interface between two stoichiometric slabs in vacuum, at 0 K, with the film strained to the substrate. Indices are on the axes of each space group's standard setting. Each crystal was relaxed beforehand in r²SCAN+rVV10 in VASP. The learned potential PET-MAD ranked its faces and endings, and with D3 chose the arrangement, and but for magnetic metals and some other magnets set the film's thinning and inner displacements and each slab's far face, which DFT holds as they are. r²SCAN+rVV10 in our DFT code (PAW, 480 eV, dipole correction) relaxed up to 6 Å on each side of the interface, and the same atoms of each slab alone, for up to three pairs of endings. The values are those of the pair with the highest work of separation less the cost of its two cuts, which is the potential's less what the bare slabs gain in DFT. Band edges are those of the unstrained bulk crystals in HSE06, plus any spin–orbit shift, lined up by the atoms' potentials in each slab's middle, and followed to the interface along any field there. The spin–orbit shifts of BiPO₄ are HSE06's own, on that build. They're how far the whole zone's edges move, against the mean potential, when the coupling is turned on. The spin–orbit shifts of SrGd₂O₄ are from r²SCAN in VASP.", "check_against_measurements": {"summary": "The valence offsets were compared with published measurements on 103 pairs, whatever face was measured, and the conduction offsets on 40, many of them derived from measured gaps. They were 0.91 and 0.93 eV off (root mean square). Half of the valence offsets were within 0.38 eV, but 19 missed by over 1 eV, and the worst by 3.9 eV. Sorted afterwards, those with a face that is said to be made neutral by a partly filled plane, or with a warning of a field, did no better than predicting no change, and those with a gap of over 6 eV were about 1.2 eV off. The work and the dipole are unchecked. About a fifth of the library was added after this comparison: most of its magnets, ordered alloys and semimetals, every crystal of over 24 atoms, and those with Pr, Nd or a noble gas.", "properties": {"valence offset": {"bar": "missed, with a mean error in a change of 0.92 eV, against a bar of 0.35 and 1.76 for predicting no change", "least_change_taken_as_resolved": "0.95 eV"}, "conduction offset": {"bar": "missed, with a mean error in a change of 0.70 eV, against a bar of 0.35 and 1.42 for predicting no change", "least_change_taken_as_resolved": "0.95 eV"}}}, "known_limit": "Where our DFT code holds a lanthanide's 4f shell in the core, it uses pslibrary's PAW files with an added f projector. That projector was set by agreement with VASP, so a repeat in VASP isn't wholly independent.", "warnings": ["The 4f electrons of Gd are held in the core, as for a trivalent atom, by pslibrary's PAW files with an added f projector that was set by agreement with VASP.", "Only those faces of SrGd₂O₄ that have small cells were tried, so it may have one of lower energy.", "Nothing tests how far the two crystals would react in time, or whether this interface could be grown. Other faces, endings or oxygen contents can give very different values."], "caution": "Some of these results are doubtful; see the notes after them.", "substrate": {"formula": "BiPO4", "space_group": "P3_121", "lattice_lengths_A": [6.953, 6.953, 6.444], "face": "(0001)", "cells_in_the_ending": 2, "outer_planes_before_relaxing": "BiO₄, P₂ at 1.1 Å, Bi₂O₆ at 2.1 Å, O₂ at 2.4 Å", "on_the_relaxed_bare_face": "each element's outermost atom lies at a depth of 0.0 Å for O, 0.2 Å for Bi and 0.8 Å for P", "hse06_gap_eV": 4.91, "r2scan_rvv10_gap_without_spin_orbit_coupling_eV": 4.89, "spin_orbit_coupling_included": true, "bare_ionisation_energy_eV": 8.7, "bare_electron_affinity_eV": 3.79}, "film": {"formula": "SrGd2O4", "space_group": "Pnma", "lattice_lengths_A": [10.054, 3.45, 11.98], "face": "(100)", "cells_in_the_ending": 1, "outer_planes_before_relaxing": "Sr, O at 0.4 Å, O at 1.2 Å, Gd₂O at 1.7 Å (the cut goes through a plane of Sr₂, and leaves it partly filled, with Sr)", "on_the_relaxed_bare_face": "each element's outermost atom lies at a depth of 0.0 Å for Sr, 0.2 Å for O and 1.4 Å for Gd", "note": "The lattice lengths are the unstrained crystal's, and the bare levels the strained film's.", "hse06_gap_eV": 5.09, "r2scan_rvv10_gap_without_spin_orbit_coupling_eV": 4.07, "spin_orbit_coupling_included": true, "bare_ionisation_energy_eV": 4.88, "bare_electron_affinity_eV": -0.21}, "fit": "2 cells of SrGd₂O₄(100) on 2 of BiPO₄(0001), with [010] along [1-210], in 83.7 Å² and 220 atoms; the film is strained by +0.8% and +0.5% in the plane and +0.1% along its normal", "values": {"valence_offset_eV": 0.78, "conduction_offset_eV": 0.96, "work_of_separation_J_per_m2": 1.79, "shortest_distance_across_A": 2.11, "interface_dipole_eV": -3.04, "alignment": "staggered (type II), with the lower conduction edge in BiPO₄ and the higher valence edge in SrGd₂O₄"}, "standard_errors": {}, "definitions": {"valence_offset_eV": "The film's valence edge less the substrate's.", "conduction_offset_eV": "The film's conduction edge less the substrate's.", "work_of_separation_J_per_m2": "The energy to part the interface into two relaxed slabs, with the film still strained.", "shortest_distance_across_A": "The shortest distance between an atom of the substrate and one of the film.", "interface_dipole_eV": "How far joining raises the film's levels against the substrate's, from where a common vacuum level puts them."}, "search": ["the learned potential PET-MAD, with D3's dispersion, relaxed 32 placings, and has a work of separation of 1.81 J/m² for this one", "BiPO₄(0001) is made neutral by a partly filled outer plane, and ends, before relaxing and in 2 cells of its face, in BiO₄, P₂ at 1.1 Å, Bi₂O₆ at 2.1 Å, O₂ at 2.4 Å", "SrGd₂O₄ ends, before relaxing and in one cell of its face, in Sr, O at 0.4 Å, O at 1.2 Å, Gd₂O at 1.7 Å (the cut goes through a plane of Sr₂, and leaves it partly filled, with Sr)", "the potential has no spin, and was given Y in place of Gd"], "other_endings": [], "bonding": "shortest distance across 2.11 Å (O–Bi, the film's atom first); contacts within 1.17 times their covalent radii and 0.7 Å of both atoms' shortest: O–Bi 4.8 per nm² at 2.11–2.32 Å, Gd–O 6.0 per nm² at 2.32–2.57 Å, Sr–O 8.4 per nm² at 2.45–2.91 Å, Gd–P 1.2 per nm² at 3.17 Å", "structure": {"cell_A": [[3.476, 6.021, 0.0], [-10.429, 6.021, 0.0], [0.0, 0.0, 53.76]], "symbols": "Bi O O O O P P O O O O Bi Bi O O O O P P O O O O Bi Bi O O O O P P O O O O Bi Bi O O O O P P O O O O Bi Bi O O O O P P O O O O Bi Bi O O O O P P O O O O Bi Bi O O O O P P O O O O Bi Bi O O O O P P O O O O Bi Bi O O O O P P O O O O Bi Sr O O Gd Gd O O O O Gd Gd O O Sr Sr O O Gd Gd O O O O Gd Gd O O Sr Sr O O Gd Gd O O O O Gd Gd O O Sr Sr O O Gd Gd O O O O Gd Gd O O Sr Sr O O Gd Gd O O O O Gd Gd O O Sr Sr O O Gd Gd O O O O Gd Gd O O Sr Sr O O Gd Gd O O O O Gd Gd O O Sr Sr O O Gd Gd O O O O Gd Gd O O Sr", "substrate_atoms": 108, "positions_from_the_learned_potential_A": [[1.59, 2.76, 7.64], [-0.49, 3.24, 7.46], [-4.48, 10.32, 7.7], [-3.02, 3.4, 7.45], [-6.99, 9.99, 7.65], [-1.83, 3.4, 8.31], [-5.7, 9.85, 8.5], [-1.62, 4.7, 9.2], [-5.65, 10.85, 9.73], [-1.83, 2.28, 9.42], [-5.62, 8.47, 9.17], [-0.02, 6.12, 9.5], [-7.05, 5.59, 9.38], [1.3, 3.93, 9.52], [-5.78, 3.88, 9.6], [-1.61, 7.52, 9.64], [-8.64, 7.62, 9.52], [1.5, 2.76, 10.53], [-1.98, 8.72, 10.51], [0.31, 2.48, 11.42], [-3.16, 8.36, 11.42], [-4.31, 3.04, 11.5], [-7.77, 9.04, 11.49], [-1.86, 3.18, 11.5], [-5.29, 9.07, 11.54], [-0.39, 5.38, 11.54], [-7.43, 5.24, 11.63], [1.34, 7.03, 11.82], [-5.66, 6.91, 11.74], [0.47, 6.07, 12.65], [-6.53, 6.01, 12.62], [1.29, 5.07, 13.48], [-5.66, 5.07, 13.48], [-0.44, 6.77, 13.66], [-7.4, 6.77, 13.66], [1.67, 2.89, 13.71], [-1.81, 8.91, 13.71], [-0.87, 3.0, 13.76], [-4.34, 9.02, 13.76], [-3.2, 3.65, 13.94], [-6.68, 9.67, 13.94], [-1.95, 3.38, 14.78], [-5.43, 9.4, 14.78], [-1.56, 4.6, 15.62], [-5.04, 10.62, 15.62], [-2.17, 2.25, 15.81], [-5.64, 8.27, 15.81], [0.14, 6.02, 15.86], [-6.81, 6.02, 15.86], [1.31, 3.77, 15.9], [-5.64, 3.77, 15.9], [-1.56, 7.44, 16.09], [-8.52, 7.44, 16.09], [1.53, 2.65, 16.93], [-1.95, 8.67, 16.93], [0.27, 2.37, 17.77], [-3.2, 8.39, 17.77], [-4.34, 3.02, 17.96], [-7.82, 9.04, 17.96], [-1.81, 3.14, 18.0], [-5.29, 9.16, 18.0], [-0.44, 5.27, 18.05], [-7.4, 5.27, 18.05], [1.29, 6.97, 18.24], [-5.66, 6.97, 18.24], [0.42, 6.02, 19.08], [-6.53, 6.02, 19.08], [1.29, 5.07, 19.92], [-5.66, 5.07, 19.92], [-0.44, 6.77, 20.11], [-7.4, 6.77, 20.11], [1.67, 2.89, 20.15], [-1.81, 8.91, 20.15], [-0.87, 3.0, 20.2], [-4.34, 9.02, 20.2], [-3.2, 3.65, 20.38], [-6.68, 9.67, 20.38], [-1.94, 3.4, 21.25], [-5.45, 9.3, 21.21], [-1.59, 4.69, 22.0], [-5.1, 10.38, 22.26], [-2.08, 2.29, 22.3], [-5.63, 8.04, 22.12], [0.07, 6.12, 22.22], [-6.86, 5.91, 22.22], [1.11, 3.74, 22.48], [-5.57, 3.95, 22.49], [-1.48, 7.7, 22.3], [-8.49, 7.48, 22.44], [-8.83, 8.64, 23.39], [-1.77, 8.77, 23.41], [0.51, 2.18, 24.42], [-3.06, 8.35, 24.17], [-4.14, 2.97, 24.42], [-7.6, 9.1, 24.22], [-1.58, 3.03, 24.7], [-5.23, 8.67, 24.21], [-0.94, 6.12, 24.32], [-7.93, 6.03, 24.95], [1.47, 6.75, 24.85], [-5.56, 6.4, 24.24], [0.15, 6.11, 25.38], [-6.51, 6.16, 25.49], [0.3, 4.64, 25.79], [-6.19, 4.98, 26.39], [-0.31, 6.87, 26.66], [-6.19, 7.53, 26.22], [-2.3, 8.0, 27.03], [-2.62, 8.0, 46.31], [-6.7, 4.33, 46.07], [-3.74, 2.62, 45.41], [-5.01, 9.37, 44.87], [0.19, 6.37, 44.68], [-6.88, 10.45, 44.69], [-1.41, 1.28, 44.1], [-3.15, 8.3, 43.88], [-7.9, 5.02, 43.33], [-4.73, 3.2, 43.28], [-9.92, 6.18, 43.45], [-0.74, 6.92, 42.83], [2.43, 5.08, 41.93], [-1.89, 1.54, 41.55], [-4.64, 9.16, 41.58], [-5.31, 3.54, 41.19], [-8.57, 5.39, 40.39], [-2.06, 7.68, 39.92], [-7.29, 10.7, 39.83], [-0.12, 6.51, 39.84], [-0.54, 0.78, 39.17], [-3.88, 8.72, 39.0], [-4.3, 2.99, 38.33], [-7.57, 4.82, 38.34], [-2.37, 1.82, 38.26], [-6.29, 10.14, 37.79], [0.86, 5.93, 36.94], [-2.42, 7.92, 36.56], [0.19, 0.39, 36.58], [-6.96, 4.42, 36.2], [-3.68, 2.61, 35.36], [-4.97, 9.34, 34.88], [0.26, 6.33, 34.8], [-6.91, 10.51, 34.81], [-1.27, 1.19, 34.14], [-3.15, 8.31, 33.97], [-7.94, 5.01, 33.3], [-4.68, 3.17, 33.31], [-9.88, 6.18, 33.22], [-0.74, 6.89, 32.75], [2.51, 5.02, 31.92], [-1.97, 1.57, 31.65], [-4.68, 9.2, 31.54], [-5.28, 3.56, 31.18], [-8.55, 5.34, 30.32], [-1.95, 7.6, 30.12], [-7.47, 10.85, 29.61], [-0.1, 6.44, 29.87], [-0.63, 1.01, 29.73], [-3.75, 8.69, 28.77], [-4.4, 2.81, 28.4], [-7.61, 4.92, 28.33], [-2.22, 1.68, 28.37], [-6.18, 10.07, 27.75], [1.86, 5.6, 27.71], [-10.19, 6.32, 26.25], [-4.35, 4.99, 46.31], [-4.96, 7.34, 46.07], [-2.0, 5.63, 45.41], [-6.74, 6.36, 44.87], [-1.55, 3.36, 44.68], [-8.62, 7.44, 44.69], [0.33, 4.29, 44.1], [-4.89, 5.29, 43.88], [-6.16, 8.03, 43.33], [-2.99, 6.21, 43.28], [-8.18, 9.19, 43.45], [-2.48, 3.9, 42.83], [0.69, 2.07, 41.93], [-0.15, 4.55, 41.55], [-6.38, 6.14, 41.58], [-3.57, 6.55, 41.19], [-6.83, 8.4, 40.39], [-3.8, 4.67, 39.92], [-9.03, 7.69, 39.83], [-1.86, 3.5, 39.84], [1.19, 3.79, 39.17], [-5.62, 5.71, 39.0], [-2.56, 6.0, 38.33], [-5.83, 7.84, 38.34], [-0.63, 4.83, 38.26], [-8.03, 7.13, 37.79], [-0.88, 2.92, 36.94], [-4.16, 4.91, 36.56], [1.93, 3.4, 36.58], [-5.23, 7.43, 36.2], [-1.94, 5.62, 35.36], [-6.71, 6.33, 34.88], [-1.48, 3.32, 34.8], [-8.65, 7.5, 34.81], [0.47, 4.2, 34.14], [-4.88, 5.3, 33.97], [-6.21, 8.02, 33.3], [-2.94, 6.18, 33.31], [-8.14, 9.19, 33.22], [-2.48, 3.88, 32.75], [0.8, 2.04, 32.04], [-0.25, 4.52, 31.52], [-6.27, 6.08, 31.58], [-3.59, 6.52, 31.17], [-6.78, 8.46, 30.3], [-3.86, 4.73, 29.6], [-9.0, 7.64, 29.93], [-1.9, 3.68, 29.61], [1.03, 3.68, 29.36], [-5.74, 5.82, 29.17], [-2.48, 6.21, 28.27], [-5.81, 7.88, 28.44], [-0.45, 4.81, 28.19], [-8.3, 7.04, 27.88], [-1.04, 2.66, 26.8], [-8.34, 9.23, 26.62]], "relaxed_positions_A": [[1.59, 2.76, 7.64], [-0.49, 3.24, 7.46], [-4.48, 10.32, 7.7], [-3.02, 3.4, 7.45], [-6.99, 9.99, 7.65], [-1.83, 3.4, 8.31], [-5.7, 9.85, 8.5], [-1.62, 4.7, 9.2], [-5.65, 10.85, 9.73], [-1.83, 2.28, 9.42], [-5.62, 8.47, 9.17], [-0.02, 6.12, 9.5], [-7.05, 5.59, 9.38], [1.3, 3.93, 9.52], [-5.78, 3.88, 9.6], [-1.61, 7.52, 9.64], [-8.64, 7.62, 9.52], [1.5, 2.76, 10.53], [-1.98, 8.72, 10.51], [0.31, 2.48, 11.42], [-3.16, 8.36, 11.42], [-4.31, 3.04, 11.5], [-7.77, 9.04, 11.49], [-1.86, 3.18, 11.5], [-5.29, 9.07, 11.54], [-0.39, 5.38, 11.54], [-7.43, 5.24, 11.63], [1.34, 7.03, 11.82], [-5.66, 6.91, 11.74], [0.47, 6.07, 12.65], [-6.53, 6.01, 12.62], [1.29, 5.07, 13.48], [-5.66, 5.07, 13.48], [-0.44, 6.77, 13.66], [-7.4, 6.77, 13.66], [1.67, 2.89, 13.71], [-1.81, 8.91, 13.71], [-0.87, 3.0, 13.76], [-4.34, 9.02, 13.76], [-3.2, 3.65, 13.94], [-6.68, 9.67, 13.94], [-1.95, 3.38, 14.78], [-5.43, 9.4, 14.78], [-1.56, 4.6, 15.62], [-5.04, 10.62, 15.62], [-2.17, 2.25, 15.81], [-5.64, 8.27, 15.81], [0.14, 6.02, 15.86], [-6.81, 6.02, 15.86], [1.31, 3.77, 15.9], [-5.64, 3.77, 15.9], [-1.56, 7.44, 16.09], [-8.52, 7.44, 16.09], [1.53, 2.65, 16.93], [-1.95, 8.67, 16.93], [0.27, 2.37, 17.77], [-3.2, 8.39, 17.77], [-4.34, 3.02, 17.96], [-7.82, 9.04, 17.96], [-1.81, 3.14, 18.0], [-5.29, 9.16, 18.0], [-0.44, 5.27, 18.05], [-7.4, 5.27, 18.05], [1.29, 6.97, 18.24], [-5.66, 6.97, 18.24], [0.42, 6.02, 19.08], [-6.53, 6.02, 19.08], [1.29, 5.07, 19.92], [-5.66, 5.07, 19.92], [-0.44, 6.77, 20.11], [-7.4, 6.77, 20.11], [1.67, 2.89, 20.15], [-1.81, 8.91, 20.15], [-0.87, 3.0, 20.2], [-4.34, 9.02, 20.2], [-3.2, 3.65, 20.38], [-6.68, 9.67, 20.38], [-1.94, 3.4, 21.25], [-5.45, 9.32, 21.22], [-1.59, 4.7, 21.99], [-5.1, 10.41, 22.24], [-2.09, 2.29, 22.3], [-5.63, 8.06, 22.14], [0.06, 6.13, 22.25], [-6.86, 5.92, 22.25], [1.1, 3.73, 22.46], [-5.6, 3.93, 22.45], [-1.49, 7.69, 22.28], [-8.5, 7.48, 22.43], [-8.84, 8.64, 23.38], [-1.79, 8.76, 23.39], [0.5, 2.16, 24.41], [-3.08, 8.33, 24.15], [-4.15, 2.98, 24.38], [-7.63, 9.09, 24.22], [-1.56, 3.02, 24.73], [-5.23, 8.67, 24.24], [-0.93, 6.15, 24.32], [-7.89, 5.97, 24.89], [1.48, 6.75, 24.87], [-5.51, 6.41, 24.24], [0.16, 6.11, 25.38], [-6.48, 6.15, 25.48], [0.31, 4.63, 25.75], [-6.14, 5.0, 26.4], [-0.3, 6.85, 26.67], [-6.23, 7.53, 26.2], [-2.3, 7.96, 27.09], [-2.62, 7.97, 46.4], [-6.71, 4.3, 46.16], [-3.74, 2.59, 45.5], [-5.01, 9.35, 44.96], [0.19, 6.35, 44.77], [-6.88, 10.42, 44.78], [-1.42, 1.25, 44.19], [-3.15, 8.28, 43.97], [-7.9, 4.99, 43.42], [-4.74, 3.17, 43.37], [-9.92, 6.16, 43.54], [-0.75, 6.89, 42.92], [2.42, 5.05, 42.02], [-1.89, 1.52, 41.64], [-4.65, 9.13, 41.67], [-5.31, 3.51, 41.28], [-8.57, 5.36, 40.48], [-2.06, 7.66, 40.01], [-7.3, 10.67, 39.92], [-0.13, 6.49, 39.93], [-0.55, 0.75, 39.26], [-3.89, 8.69, 39.09], [-4.31, 2.96, 38.42], [-7.57, 4.8, 38.43], [-2.37, 1.79, 38.35], [-6.29, 10.11, 37.88], [0.85, 5.9, 37.03], [-2.42, 7.89, 36.65], [0.19, 0.36, 36.67], [-6.97, 4.4, 36.29], [-3.68, 2.58, 35.45], [-4.98, 9.31, 34.98], [0.25, 6.3, 34.89], [-6.91, 10.48, 34.9], [-1.28, 1.16, 34.23], [-3.15, 8.28, 34.06], [-7.95, 4.98, 33.39], [-4.68, 3.14, 33.4], [-9.88, 6.15, 33.32], [-0.75, 6.87, 32.84], [2.47, 5.01, 31.97], [-1.95, 1.53, 31.72], [-4.68, 9.16, 31.62], [-5.31, 3.56, 31.23], [-8.54, 5.29, 30.36], [-1.94, 7.57, 30.2], [-7.47, 10.81, 29.65], [-0.08, 6.4, 29.91], [-0.63, 0.98, 29.78], [-3.72, 8.64, 28.79], [-4.4, 2.78, 28.44], [-7.6, 4.88, 28.35], [-2.23, 1.66, 28.4], [-6.19, 10.04, 27.72], [1.86, 5.57, 27.71], [-10.18, 6.26, 26.27], [-4.36, 4.96, 46.4], [-4.97, 7.31, 46.16], [-2.0, 5.6, 45.5], [-6.75, 6.34, 44.96], [-1.55, 3.33, 44.77], [-8.62, 7.41, 44.78], [0.32, 4.26, 44.19], [-4.89, 5.27, 43.97], [-6.16, 8.0, 43.42], [-3.0, 6.18, 43.37], [-8.18, 9.17, 43.54], [-2.49, 3.88, 42.92], [0.69, 2.04, 42.02], [-0.15, 4.53, 41.64], [-6.39, 6.12, 41.67], [-3.58, 6.52, 41.28], [-6.83, 8.37, 40.48], [-3.8, 4.65, 40.01], [-9.03, 7.66, 39.92], [-1.87, 3.48, 39.93], [1.19, 3.76, 39.26], [-5.62, 5.68, 39.09], [-2.57, 5.97, 38.42], [-5.83, 7.81, 38.43], [-0.63, 4.8, 38.35], [-8.03, 7.1, 37.88], [-0.88, 2.89, 37.03], [-4.16, 4.88, 36.65], [1.92, 3.37, 36.67], [-5.23, 7.41, 36.29], [-1.94, 5.59, 35.45], [-6.71, 6.3, 34.98], [-1.48, 3.29, 34.89], [-8.65, 7.47, 34.9], [0.46, 4.17, 34.23], [-4.89, 5.27, 34.06], [-6.21, 7.99, 33.39], [-2.95, 6.16, 33.4], [-8.15, 9.16, 33.32], [-2.49, 3.86, 32.84], [0.76, 2.03, 32.1], [-0.23, 4.49, 31.59], [-6.26, 6.04, 31.65], [-3.65, 6.52, 31.23], [-6.76, 8.44, 30.35], [-3.86, 4.7, 29.69], [-8.99, 7.61, 29.98], [-1.88, 3.64, 29.67], [1.03, 3.65, 29.39], [-5.75, 5.79, 29.22], [-2.48, 6.17, 28.31], [-5.8, 7.84, 28.45], [-0.45, 4.79, 28.2], [-8.31, 7.01, 27.87], [-1.0, 2.65, 26.8], [-8.37, 9.19, 26.64]], "largest_force_eV_per_A": 0.044}, "notes_on_the_results": {"warnings": ["BiPO₄'s bare levels, and so the dipole, are those of its partly filled plane, and may be far from a real surface's. So may the line-up, where the crystals hardly bond.", "SrGd₂O₄'s bare levels, and so the dipole, are those of its partly filled plane, and may be far from a real surface's. So may the line-up, where the crystals hardly bond.", "The joined cell has rearranged, moving an atom of O in BiPO₄ by 1.4 Å and an atom of O in SrGd₂O₄ by 1.3 Å, and another search could end elsewhere.", "The crystals have begun to react or mix, and the values include that. These atoms have lost at least half of their shortest bonds to their own crystal, and are bonded to the other: 1 Bi of BiPO₄ (from O to O).", "Alone, the slab of BiPO₄ has rearranged, moving an atom of O by 1.8 Å, much as in the joined cell. Its bare levels are that slab's, and the work is measured against it.", "The comparison with measurements had no search of the whole zone, and took every spin–orbit shift from r²SCAN, so it doesn't test how the edges of BiPO₄ are found here."]}, "run_times": ["structure search with the learned potential PET-MAD and D3 (220 atoms): 665 s on 16 vCPUs (AMD EPYC).", "r²SCAN+rVV10 potentials and edges of a bulk crystal in our DFT code (18 atoms): 7 s on 16 vCPUs (AMD EPYC).", "HSE06 band edges of a bulk crystal in our DFT code (18 atoms): 23 s on 16 vCPUs (AMD EPYC).", "r²SCAN+rVV10 potentials and edges of a bulk crystal in our DFT code (28 atoms): 7 s on 16 vCPUs (AMD EPYC).", "HSE06 band edges of a bulk crystal in our DFT code (28 atoms): 85 s on 60 vCPUs (AMD EPYC).", "r²SCAN+rVV10 relaxation of a slab in our DFT code, 2 runs (112 to 220 atoms): 670 to 4,340 s each on 16 vCPUs (Intel Xeon).", "r²SCAN+rVV10 single point of a slab in our DFT code, 2 runs (112 to 220 atoms): 306 to 1,698 s each on 16 vCPUs (Intel Xeon).", "r²SCAN+rVV10 relaxation of a slab in our DFT code (108 atoms): 333 s on 16 vCPUs (Intel Xeon).", "r²SCAN+rVV10 single point of a slab in our DFT code (108 atoms): 81 s on 16 vCPUs (Intel Xeon).", "HSE06 band edges of BiPO₄, at listed points and over the zone, in our DFT code (18 atoms): 28 s on 16 vCPUs (AMD EPYC).", "HSE06 band edges of BiPO₄ over the zone, without and with spin–orbit coupling, each started from r²SCAN, in our DFT code (18 atoms): 442 s on 16 vCPUs (Intel Xeon).", "HSE06 band edges of SrGd₂O₄, at listed points and over the zone, in our DFT code (28 atoms): 29 s on 16 vCPUs (AMD EPYC)."]}